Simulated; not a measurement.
{"capacitor": "A film of wurtzite AlN (0001), 8 cation planes thick, at the polar bulk's lattice, between C-ended TaC(111) electrodes", "model": "It's a periodic stack at 0 K, which starts as one domain with abrupt, coherent interfaces, though the search may move their outermost anions. One slab of the electrode joins the film's top to the next image's bottom, which shorts the capacitor. The cell's area is 8.3 Å², each plane has 1 of the film's cations, and the electrodes are strained onto it. Unless a change is named, the film starts stoichiometric, in whole bilayers. Polarisation is counted from the flat, layered form's, so it points to the metal-polar face.", "method": "Plane-wave PAW DFT in VASP 6.6.1 at 520 eV, with 16 irreducible k-points, Gaussian smearing of 0.15 eV and no spin. For each face the learned potential PET-MAD proposed structures, from a basin-hopping search of the registry and the outermost atoms' places, at one orientation of the electrode. The whole stack's atoms and its third cell vector were then relaxed in r²SCAN+rVV10, with PET-MAD proposing the steps. Every other method is a single point on that structure. A barrier is the distance from the Fermi level to the film's band edge, extrapolated to its outermost cations along the straight line of the electrostatic potential at its middle's atoms, whose slope is the field. In a polar (001) fluorite that line is fitted with a tail from each face, which falls to 31% a plane, so its field is the one that the middle would have without the faces' distortions. r²SCAN+rVV10's edges are those of a crystal that repeats the film's middle, on a Γ-centred mesh and without spin–orbit coupling. Each other method's edges are those, moved by its difference from r²SCAN+rVV10 in the bulk. r²SCAN+rVV10, PBEsol, LDA and RPBE, whose gaps are too small, are each self-consistent in the whole stack, as is TASK, whose gap is wider. The values with HSE06's edges keep r²SCAN+rVV10's potential and Fermi level in the stack. Here HSE06 is also self-consistent in the whole stack, electrode included, on a coarser mesh of 6 irreducible k-points. Its difference from r²SCAN+rVV10 on that mesh is added to r²SCAN+rVV10's values on the usual one. A hybrid isn't reliable in metals, so neither HSE06 value is a reference for the other. As a second code, Quantum ESPRESSO 7.5 repeats PBEsol on the same structure and k-points, with PseudoDojo's norm-conserving pseudopotentials at 84 Ry.", "known_errors": "These ideal interfaces miss our marks against measured ones, which are rough, oxidised and full of defects. Our 52 barriers with HSE06's edges are a mean of 0.6 eV (28%) off, counting three that we couldn't calculate as wholly wrong, and their changes between electrodes 0.47 eV (94%), with 71% of signs right. In GaN the Fermi level always came out too near the valence band, by up to 1.2 eV. In our own tests, HSE06 in the whole stack differed from its edges alone by a mean of 0.15 eV, and by up to 0.7 (25%). An electrode twice as thick moved two stacks' barriers by up to 0.07 eV (3%), and Quantum ESPRESSO matched VASP's PBEsol barriers to a mean of 0.01 eV (under 1%). Faces of nearly the same energy can have very different barriers, and the search can miss a lower one. Between HfO₂, Hf₀.₅Zr₀.₅O₂ and ZrO₂ on one electrode, beyond the usual shift between those films, 30% of the barriers differed by over 0.25 eV (14% of their mean), and the worst by 2.5 eV, which can reverse the change on switching. So such a difference may come from the face that was found, and not from the film or electrode.", "numerical_checks": "The relaxation took 7 DFT points, and left a largest force of 0.026 eV/Å. A single point with spin ended with no moment over 0.05 µB. A finer k-mesh moves PBEsol's barriers by up to 0.042 eV (1.0% of its gap), and the voltage across the film from 1.568 to 1.584 V (by 1%).", "the_film's_bulk": {"lattice": "stress-free", "atoms_in_its_cell": 4, "that_cell's_r²SCAN+rVV10_edges_A": [3.101, 3.101, 4.968], "angles_deg": [90.0, 90.0, 120.0], "gaps_eV": {"r²SCAN+rVV10": 4.93, "PBEsol": 4.22, "LDA": 4.32, "RPBE": 4.34, "TASK": 6.01, "HSE06": 5.67}, "the_polar_phase's_r²SCAN+rVV10_polarisation_across_the_film_uC_per_cm2": 135.2, "its_PBEsol_optical_permittivity": 4.7}, "the_electrodes": {"crystal": "rock-salt TaC", "face": "C-ended TaC(111)", "r²SCAN+rVV10_bulk_a_b_c_A": [4.454, 4.454, 4.454], "principal_strains_to_fit_the_film_percent": [-1.5, -1.5], "atomic_planes": 7, "atoms_in_its_first_plane": {"C": 1}}, "outcome_polarised_upwards": "It stays polar, with 103% of the bulk's polarisation across its middle.", "barriers_at_the_bottom_and_top_eV": {"HSE06's edges on r²SCAN+rVV10's line-up": {"for_electrons": [1.75, 3.43], "for_holes": [3.96, 2.28]}, "r²SCAN+rVV10": {"for_electrons": [1.66, 3.34], "for_holes": [3.31, 1.63]}, "PBEsol": {"for_electrons": [1.26, 2.83], "for_holes": [3.0, 1.44]}, "LDA": {"for_electrons": [1.36, 2.92], "for_holes": [3.0, 1.45]}, "RPBE": {"for_electrons": [1.32, 2.92], "for_holes": [3.06, 1.46]}, "TASK": {"for_electrons": [2.36, 4.22], "for_holes": [3.69, 1.83]}, "HSE06 in the whole stack": {"for_electrons": [2.0, 3.68], "for_holes": [3.71, 2.03]}, "PBEsol in Quantum ESPRESSO": {"for_electrons": [1.25, 2.82], "for_holes": [3.0, 1.42]}}, "upward_field_in_the_film_MV_per_cm": {"r²SCAN+rVV10": 9.6, "PBEsol": 9.0, "LDA": 8.9, "RPBE": 9.2, "TASK": 10.7, "HSE06 in the whole stack": 9.6, "PBEsol in Quantum ESPRESSO": 9.0}, "barriers_on_the_coarser_mesh_eV": {"r²SCAN+rVV10": {"for_electrons": [1.7, 3.33], "for_holes": [3.27, 1.64]}, "HSE06": {"for_electrons": [2.05, 3.68], "for_holes": [3.66, 2.03]}}, "run_times": ["search for an interface's structure with the learned potential PET-MAD, 2 runs (15 atoms): 78 to 82 s each on 32 vCPUs (AMD EPYC).", "first relaxation of a capacitor with the learned potential PET-MAD (23 atoms): 13 s on 8 vCPUs (Intel Xeon).", "PBEsol single points of a capacitor, and of a crystal that repeats its film's middle, in Quantum ESPRESSO (23 atoms): 92 s on 32 vCPUs (Intel Xeon)."]}